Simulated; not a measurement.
{"subject": "Diffusion of F in place of N, with one N vacancy, along the (10-12) twin boundary of TaN (WC type)", "series": ["Vacancies, alone or with a guest, diffusing along the (10-12) twin boundary of TaN (WC type), in which the moving element changes", "Diffusion of F in place of N, with one N vacancy, along grain boundaries of TaN (WC type), in which the boundary changes"], "method": "Plane-wave PAW r²SCAN, at a cutoff of 570 eV, with no spin–orbit coupling, zero-point energy, tunnelling or entropy. The periodic cell has 176 sites and one defect, 8.3 Å from its images. Its size is fixed, as are the atoms at its second boundary, 14.3 Å away. The perfect crystal's cell has 128 sites, and meshes that are about as dense. The perfect crystal's lowest form was also relaxed in r²SCAN in a cell of 432 sites. That changes its lowest energy by -0.13 eV in r²SCAN, and the segregation energies count from there. PBEsol and RPBE take r²SCAN's change. The perfect crystal's barriers are still the smaller cell's. A learned potential proposed the defect's forms and the hops between them, some of several atoms at once, within about 4.5 Å of the boundary. An optimiser of ours then relaxed on r²SCAN's forces the forms that might be lowest, and the forms and saddles of the lowest routes, aiming at 0.03 eV/Å, on 5 k-points and with a Gaussian smearing of 0.25 eV. Those runs had no spin. It passed by those of the host's hops that the potential, corrected by the case's DFT results, put about 0.3 eV or more under their route's top. Hops in which atoms pass from site to site in a ring round the cell were left out. Each relaxed hop was traced from end to end, in steps that move no atom by more than about 1 Å, so a short one may have no points but its ends and its top. No frequencies were calculated. Each energy is a single point on 29 k-points, with a search for lower electronic states, extrapolated from a smearing of 0.15 eV. There the program solves a few k-points and interpolates to the rest, and the search's trials take a coarser mesh. The other methods are such single points on r²SCAN's deciding structures, on 29 k-points, scaled to their own volume of TaN: PBEsol (510 eV, lengths × 0.9954) and RPBE (510 eV, lengths × 1.0098). Lengths, charges and moments are r²SCAN's. A route is a chain of hops that carries F on without end, at least partly along the named direction, and its migration barrier is its highest point over that defect's lowest form. A guest and its vacancy or extra atom travel together, within about half the cell's width, so routes on which they part are left out. Of the host's atoms only N was sent from site to site, so forms and routes with antisites weren't sought, though any that turned up count. They could raise or lower the barrier. Each migration barrier counts from the lowest state in its own cell, so where the boundary binds the mover it can have a higher one than the crystal and still carry more.", "known_errors": "In random cases without a gap, a second search, twice as hard and on another potential, changed the easiest direction's value by 0.03 eV on average (2% of the mean value), and by over 0.1 eV in 4 of 32, and the other direction's by 0.02 eV on average (1% of the mean value), and by over 0.1 eV in 3 of 32. In tests, mostly of metals' grain boundaries, a new search in a cell of about twice the area changed the easiest direction's value by 0.15 eV on average (8% of the mean value), and by over 0.1 eV in 7 of 12, and the other direction's by 0.13 eV on average (6% of the mean value), and by over 0.1 eV in 3 of 11. One ordered boundary or interface at 0 K isn't a real one, which is more disordered and has many routes. ", "lab_check": "Too few measurements could be compared to pass or fail our migration barriers in conducting compounds. The mean error of r²SCAN was 1.56 eV for 3 loosely measured activation energies of guests in films of TiN (205% of their size, with all of ours too high). Such measurements disagree widely, and a film may have open gaps between its grains.", "clean_boundary": {"method": "r²SCAN", "crystal": "WC type", "disorientation_deg": 82.25, "energy_J_m2": 1.331, "excess_volume_A": 0.49, "work_of_separation_J_m2": 5.27, "roomiest_hole_radius_A": 2.19, "roomiest_hole_radius_in_the_bulk_A": 1.84, "repeat_in_coincidence_cells": 1, "found_by": "A search of 13,492 trials on interatomic potentials, ranked by the learned PET-MAD, varied the grains' slide, the boundary's number of atoms and its repeat, at the crystal's composition. r²SCAN relaxed the lowest candidates, and this is the lowest of those that ended soundly, or the simplest that ties with it."}, "in_the_perfect_crystal": [{"defect": "F in place of N, with one N vacancy", "searched": {"PET-MAD": {"starts": 41, "forms": 13, "paths": 153}, "r²SCAN": {"forms": 9, "paths": 5}}, "forms": [{"form": "A", "F": {"neighbours_A": {"Ta": [2.22, 2.25, 2.26, 2.3, 2.35, 2.5]}, "next_atom_beyond_those_A": 2.81, "Voronoi_volume_A3": 11.6, "from_the_nearest_N_site_A": 0.12, "Bader_charge_e": -0.84}, "emptiest_N_site_before_it_was_emptied": {"neighbours_A": {"Ta": [2.23, 2.23, 2.23, 2.23, 2.23, 2.23]}, "next_atom_beyond_those_A": 2.88, "Voronoi_volume_A3": 10.8}, "nearest_atom_to_that_site_now_A": 2.07, "F_to_that_A": 4.19, "over_the_lowest_form_eV": {"r²SCAN": 0.0}}, {"form": "B", "F": {"neighbours_A": {"Ta": [2.29, 2.3, 2.3, 2.31, 2.31, 2.32], "N": [2.88, 2.9, 2.9, 2.9, 2.91, 2.91, 2.92, 2.92]}, "next_atom_beyond_those_A": 3.67, "Voronoi_volume_A3": 11.5, "from_the_nearest_N_site_A": 0.01, "Bader_charge_e": -0.83, "moment_muB": 0.0}, "emptiest_N_site_before_it_was_emptied": {"neighbours_A": {"Ta": [2.23, 2.23, 2.23, 2.23, 2.23, 2.23]}, "next_atom_beyond_those_A": 2.88, "Voronoi_volume_A3": 10.8}, "nearest_atom_to_that_site_now_A": 2.23, "F_to_that_A": 5.85, "over_the_lowest_form_eV": {"r²SCAN": 0.28}}, {"form": "C", "F": {"neighbours_A": {"Ta": [1.91, 1.92, 2.04], "N": [2.21, 2.21]}, "next_atom_beyond_those_A": 2.48, "Voronoi_volume_A3": 10.5, "from_the_nearest_N_site_A": 1.78, "Bader_charge_e": -0.8}, "emptiest_N_site_before_it_was_emptied": {"neighbours_A": {"Ta": [2.23, 2.23, 2.23, 2.23, 2.23, 2.23]}, "next_atom_beyond_those_A": 2.88, "Voronoi_volume_A3": 10.8}, "nearest_atom_to_that_site_now_A": 2.19, "F_to_that_A": 2.63, "over_the_lowest_form_eV": {"r²SCAN": 2.01}}], "main_hops": [{"hop": 1, "between_forms": ["C", "A"], "atoms_that_move_A": [["F", 2.68]], "F_at_the_top": {"neighbours_A": {"Ta": [1.98, 1.98]}, "next_atom_beyond_those_A": 2.24, "Voronoi_volume_A3": 11.0, "Bader_charge_e": -0.84}, "top_over_its_two_ends_eV": {"r²SCAN": [0.28, 2.29]}, "top_over_the_lowest_form_eV": {"r²SCAN": 2.29}}, {"hop": 2, "between_forms": ["A", "A"], "atoms_that_move_A": [["N", 2.97]], "N_at_the_top": {"neighbours_A": {"Ta": [1.97, 2.07, 2.14, 2.28, 2.31, 2.59], "N": [2.27]}, "next_atom_beyond_those_A": 3.02, "Voronoi_volume_A3": 10.8, "Bader_charge_e": -1.72}, "top_over_its_two_ends_eV": {"r²SCAN": [3.86, 3.86]}, "top_over_the_lowest_form_eV": {"r²SCAN": 3.86}}, {"hop": 3, "between_forms": ["B", "A"], "atoms_that_move_A": [["N", 2.94]], "N_at_the_top": {"neighbours_A": {"Ta": [2.02, 2.08, 2.18, 2.19, 2.25, 2.58], "N": [2.25]}, "next_atom_beyond_those_A": 3.08, "Voronoi_volume_A3": 10.8, "Bader_charge_e": -1.71}, "top_over_its_two_ends_eV": {"r²SCAN": [3.63, 3.91]}, "top_over_the_lowest_form_eV": {"r²SCAN": 3.91}}], "lowest_route_in_any_direction": {"hops_in_a_repeat": 7, "repeat_A": 2.94, "highest_hop": 3, "migration_barrier_eV": {"r²SCAN": 3.91, "PBEsol": 3.53, "RPBE": 3.42}}}], "at_the_boundary": [{"defect": "F in place of N, with one N vacancy", "searched": {"PET-MAD": {"starts": 122, "forms": 163, "paths": 764}, "r²SCAN": {"forms": 17, "paths": 14, "further_tops_looked_at": 7}}, "forms": [{"form": "A", "F": {"height_A": 0.28, "neighbours_A": {"Ta": [2.16, 2.23, 2.29]}, "next_atom_beyond_those_A": 2.56, "Voronoi_volume_A3": 12.9, "from_the_nearest_N_site_A": 0.1, "Bader_charge_e": -0.83}, "emptiest_N_site_before_it_was_emptied": {"height_A": 0.2, "neighbours_A": {"Ta": [2.12, 2.14, 2.14, 2.29, 2.29]}, "next_atom_beyond_those_A": 2.7, "Voronoi_volume_A3": 11.2}, "nearest_atom_to_that_site_now_A": 2.06, "F_to_that_A": 3.0, "over_the_lowest_form_eV": {"r²SCAN": 0.0}}, {"form": "B", "F": {"height_A": 0.3, "neighbours_A": {"Ta": [2.16, 2.27, 2.27]}, "next_atom_beyond_those_A": 2.58, "Voronoi_volume_A3": 12.6, "from_the_nearest_N_site_A": 0.11, "Bader_charge_e": -0.83}, "emptiest_N_site_before_it_was_emptied": {"height_A": 1.75, "neighbours_A": {"Ta": [2.04, 2.04, 2.14, 2.14, 2.26]}, "next_atom_beyond_those_A": 2.68, "Voronoi_volume_A3": 10.3}, "nearest_atom_to_that_site_now_A": 1.99, "F_to_that_A": 4.98, "over_the_lowest_form_eV": {"r²SCAN": 0.05}}, {"form": "C", "F": {"height_A": 0.29, "neighbours_A": {"Ta": [2.19, 2.28, 2.33, 2.4, 2.59], "N": [2.62, 2.71, 2.78]}, "next_atom_beyond_those_A": 2.89, "Voronoi_volume_A3": 12.8, "from_the_nearest_N_site_A": 0.12, "Bader_charge_e": -0.84}, "emptiest_N_site_before_it_was_emptied": {"height_A": 1.75, "neighbours_A": {"Ta": [2.04, 2.04, 2.14, 2.14, 2.26]}, "next_atom_beyond_those_A": 2.68, "Voronoi_volume_A3": 10.3}, "nearest_atom_to_that_site_now_A": 2.02, "F_to_that_A": 2.72, "over_the_lowest_form_eV": {"r²SCAN": 0.59}}, {"form": "D", "F": {"height_A": 0.33, "neighbours_A": {"Ta": [2.17, 2.3, 2.3]}, "next_atom_beyond_those_A": 2.54, "Voronoi_volume_A3": 12.5, "from_the_nearest_N_site_A": 0.15, "Bader_charge_e": -0.83}, "emptiest_N_site_before_it_was_emptied": {"height_A": 4.03, "neighbours_A": {"Ta": [2.22, 2.22, 2.23, 2.23, 2.25, 2.25]}, "next_atom_beyond_those_A": 2.68, "Voronoi_volume_A3": 10.8}, "nearest_atom_to_that_site_now_A": 2.21, "F_to_that_A": 5.7, "over_the_lowest_form_eV": {"r²SCAN": 1.5}}, {"form": "E", "F": {"height_A": 1.06, "neighbours_A": {"Ta": [2.08, 2.1, 2.11, 2.16]}, "next_atom_beyond_those_A": 2.78, "Voronoi_volume_A3": 13.1, "from_the_nearest_N_site_A": 2.02, "Bader_charge_e": -0.87}, "emptiest_N_site_before_it_was_emptied": {"height_A": 0.2, "neighbours_A": {"Ta": [2.12, 2.14, 2.14, 2.29, 2.29]}, "next_atom_beyond_those_A": 2.7, "Voronoi_volume_A3": 11.2}, "nearest_atom_to_that_site_now_A": 1.93, "F_to_that_A": 3.38, "over_the_lowest_form_eV": {"r²SCAN": 2.51}}, {"form": "F", "F": {"height_A": 0.5, "neighbours_A": {"Ta": [2.06, 2.08, 2.15]}, "next_atom_beyond_those_A": 2.47, "Voronoi_volume_A3": 12.2, "from_the_nearest_N_site_A": 2.3, "Bader_charge_e": -0.88}, "emptiest_N_site_before_it_was_emptied": {"height_A": 1.75, "neighbours_A": {"Ta": [2.04, 2.04, 2.14, 2.14, 2.26]}, "next_atom_beyond_those_A": 2.68, "Voronoi_volume_A3": 10.3}, "nearest_atom_to_that_site_now_A": 2.01, "F_to_that_A": 3.17, "over_the_lowest_form_eV": {"r²SCAN": 2.6}}], "main_hops": [{"hop": 1, "between_forms": ["A", "A"], "atoms_that_move_A": [["F", 3.06]], "F_at_the_top": {"height_A": 0.63, "neighbours_A": {"Ta": [2.06, 2.12, 2.48, 2.49], "N": [2.31, 2.49]}, "next_atom_beyond_those_A": 2.72, "Voronoi_volume_A3": 13.3, "Bader_charge_e": -0.83}, "top_over_its_two_ends_eV": {"r²SCAN": [1.34, 1.34]}, "top_over_the_lowest_form_eV": {"r²SCAN": 1.34}}, {"hop": 2, "between_forms": ["E", "F"], "atoms_that_move_A": [["F", 1.69]], "F_at_the_top": {"height_A": 0.52, "neighbours_A": {"Ta": [1.99, 2.03, 2.16], "N": [2.27]}, "next_atom_beyond_those_A": 2.52, "Voronoi_volume_A3": 12.7, "Bader_charge_e": -0.84}, "top_over_its_two_ends_eV": {"r²SCAN": [0.69, 0.6]}, "top_over_the_lowest_form_eV": {"r²SCAN": 3.19}}, {"hop": 3, "between_forms": ["C", "C"], "atoms_that_move_A": [["N", 2.86]], "N_at_the_top": {"height_A": 1.16, "neighbours_A": {"Ta": [2.11, 2.13, 2.27, 2.29, 2.46], "F": [2.14], "N": [2.61]}, "next_atom_beyond_those_A": 2.77, "Voronoi_volume_A3": 11.0, "Bader_charge_e": -1.66}, "top_over_its_two_ends_eV": {"r²SCAN": [2.75, 2.75]}, "top_over_the_lowest_form_eV": {"r²SCAN": 3.35}}, {"hop": 4, "between_forms": ["D", "B"], "atoms_that_move_A": [["N", 2.61]], "N_at_the_top": {"height_A": 2.76, "neighbours_A": {"Ta": [1.89, 1.92, 1.96]}, "next_atom_beyond_those_A": 2.93, "Voronoi_volume_A3": 13.4, "Bader_charge_e": -1.6}, "top_over_its_two_ends_eV": {"r²SCAN": [3.63, 5.08]}, "top_over_the_lowest_form_eV": {"r²SCAN": 5.13}}], "lowest_route_along_[1-210]": {"hops_in_a_repeat": 4, "repeat_A": {"[1-210]": 2.94, "[10-1-1]": 0.0}, "highest_hop": 3, "migration_barrier_eV": {"r²SCAN": 3.35, "PBEsol": 3.17, "RPBE": 3.09}}, "lowest_route_along_[10-1-1]": {"hops_in_a_repeat": 13, "repeat_A": {"[1-210]": 0.0, "[10-1-1]": 5.85}, "highest_hop": 4, "migration_barrier_eV": {"r²SCAN": 5.13, "PBEsol": 5.22, "RPBE": 4.68}}}], "result": {"in the perfect crystal": {"migration_barrier_eV": {"r²SCAN": 3.91, "PBEsol": 3.53, "RPBE": 3.42}}, "along [1-210]": {"migration_barrier_eV": {"r²SCAN": 3.35, "PBEsol": 3.17, "RPBE": 3.09}}, "along [10-1-1]": {"migration_barrier_eV": {"r²SCAN": 5.13, "PBEsol": 5.22, "RPBE": 4.68}}, "segregation_energy_eV_negative_if_bound": {"r²SCAN": -5.07, "PBEsol": -4.81, "RPBE": -4.74}, "easiest_top_over_the_lowest_state_in_the_perfect_crystal_eV": {"r²SCAN": -1.73, "PBEsol": -1.64, "RPBE": -1.64}, "with_the_segregation_energy_counted": {"about": "That difference plus the segregation energy is the change in the activation energy of the flux that this defect carries, while it's dilute and in equilibrium with the perfect crystal. A strongly bound one soon fills its sites, and then gains less. Another defect may carry more.", "easiest_direction_less_the_perfect_crystal_eV": {"r²SCAN": -5.64, "PBEsol": -5.18, "RPBE": -5.07}, "agreement": "The methods agree on the sign. In r²SCAN, PBEsol and RPBE that flux has a lower activation energy along the boundary. They span 0.57 eV, or 10% of the largest."}, "log10_rates": {"about": "The common logarithm of (kT/h) exp(−E/kT), per second, with that migration barrier as E. The prefactor is assumed, and entropies and correlation are left out, so it may be off by a few powers of ten. It's for a defect that is already there.", "at_100_C": {"easiest direction": {"r²SCAN": -32.4, "PBEsol": -29.9, "RPBE": -28.8, "spread": 3.6}, "perfect crystal": {"r²SCAN": -39.9, "PBEsol": -34.8, "RPBE": -33.3, "spread": 6.6}}, "at_400_C": {"easiest direction": {"r²SCAN": -11.9, "PBEsol": -10.6, "RPBE": -10.0, "spread": 1.9}, "perfect crystal": {"r²SCAN": -16.1, "PBEsol": -13.3, "RPBE": -12.5, "spread": 3.6}}}}, "structures": {"of": "F in place of N, with one N vacancy, at the boundary, relaxed in r²SCAN", "cell_A": [[5.873, 5.8473, 0.0], [-5.873, 5.8473, 0.0], [0.0, 0.0, 28.5803]], "boundary_at_z_A": 14.29, "symbols": "Ta Ta Ta Ta Ta Ta Ta Ta Ta Ta Ta Ta N N N N N N N N N N N N Ta Ta Ta Ta Ta Ta Ta Ta Ta Ta Ta Ta Ta Ta Ta Ta Ta Ta Ta Ta Ta Ta Ta Ta Ta Ta Ta Ta Ta Ta Ta Ta Ta Ta Ta Ta Ta Ta Ta Ta Ta Ta Ta Ta Ta Ta Ta Ta Ta Ta Ta Ta Ta Ta Ta Ta Ta Ta Ta Ta Ta Ta Ta Ta Ta Ta Ta Ta Ta Ta Ta Ta Ta Ta Ta Ta N N N N N N N N N N N N N N N N N N N N N N N N N N N N N N N N N N N N N N N N N N N N N N N N N N N N N N N N N N N N N N N N N N N N N N N N N N F", "lowest_form_A": [[-1.47, 10.4, 0.21], [-2.94, 7.7, 1.79], [-1.47, 7.28, 27.57], [1.47, 4.55, 0.21], [0.0, 1.85, 1.79], [1.47, 1.44, 27.57], [1.47, 10.4, 0.21], [-0.0, 7.7, 1.79], [1.47, 7.28, 27.57], [4.4, 10.4, 0.21], [2.94, 7.7, 1.79], [4.4, 7.28, 27.57], [-2.94, 6.3, 0.2], [-2.94, 9.8, 1.61], [-1.47, 10.99, 26.83], [0.0, 0.46, 0.2], [-0.0, 3.95, 1.61], [1.47, 5.14, 26.83], [-0.0, 6.3, 0.2], [-0.0, 9.8, 1.61], [1.47, 10.99, 26.83], [2.94, 6.3, 0.2], [2.94, 9.8, 1.61], [4.4, 10.99, 26.83], [-1.47, 9.98, 3.15], [-2.94, 6.37, 4.38], [-1.47, 8.58, 5.66], [-2.94, 10.8, 6.91], [-1.47, 7.16, 8.16], [-2.94, 9.38, 9.43], [-1.48, 11.58, 10.67], [-2.94, 7.98, 11.96], [-1.39, 10.23, 13.25], [-1.51, 7.2, 14.48], [-2.94, 9.79, 16.17], [-1.46, 7.56, 17.43], [-2.94, 11.18, 18.68], [-1.46, 8.96, 19.95], [-2.94, 6.74, 21.2], [-1.47, 10.37, 22.45], [-2.94, 8.16, 23.72], [-1.47, 5.95, 24.95], [-2.94, 9.56, 26.25], [1.47, 4.14, 3.15], [0.0, 0.53, 4.38], [1.47, 2.74, 5.66], [0.0, 4.95, 6.9], [1.47, 1.32, 8.16], [0.0, 3.53, 9.42], [1.47, 5.74, 10.69], [0.02, 2.11, 11.93], [1.37, 4.41, 13.29], [1.47, 1.25, 14.5], [0.01, 4.02, 16.09], [1.46, 1.72, 17.45], [0.0, 5.32, 18.68], [1.46, 3.11, 19.95], [-0.0, 0.9, 21.2], [1.47, 4.53, 22.45], [0.0, 2.32, 23.72], [1.47, 0.1, 24.95], [0.0, 3.71, 26.25], [1.47, 9.98, 3.15], [0.0, 6.37, 4.38], [1.47, 8.58, 5.66], [-0.0, 10.8, 6.9], [1.47, 7.16, 8.16], [-0.0, 9.37, 9.42], [1.47, 11.58, 10.65], [-0.02, 7.96, 11.93], [1.47, 10.28, 13.27], [1.42, 7.6, 14.44], [-0.01, 9.88, 16.09], [1.47, 7.56, 17.41], [-0.0, 11.17, 18.68], [1.47, 8.96, 19.94], [0.0, 6.74, 21.2], [1.47, 10.37, 22.45], [0.0, 8.16, 23.72], [1.47, 5.95, 24.95], [0.0, 9.56, 26.25], [4.4, 9.98, 3.15], [2.94, 6.37, 4.38], [4.4, 8.58, 5.66], [2.94, 10.8, 6.9], [4.4, 7.16, 8.16], [2.94, 9.37, 9.42], [4.4, 11.58, 10.66], [2.94, 7.97, 11.92], [4.4, 10.25, 13.28], [4.48, 7.46, 14.42], [2.95, 9.88, 16.08], [4.4, 7.56, 17.41], [2.94, 11.17, 18.67], [4.4, 8.96, 19.94], [2.94, 6.74, 21.2], [4.4, 10.37, 22.45], [2.94, 8.16, 23.72], [4.4, 5.95, 24.95], [2.94, 9.56, 26.25], [-1.47, 6.34, 2.82], [-2.94, 8.54, 4.0], [-1.47, 10.76, 5.24], [-2.94, 7.13, 6.5], [-1.47, 9.35, 7.76], [-2.94, 11.56, 9.01], [-1.47, 7.93, 10.26], [-2.94, 10.14, 11.55], [-1.45, 6.53, 12.56], [-2.95, 7.73, 15.93], [-1.48, 11.2, 17.12], [-2.94, 9.01, 18.28], [-1.47, 6.78, 19.53], [-2.94, 10.41, 20.78], [-1.47, 8.19, 22.04], [-2.94, 5.98, 23.29], [-1.47, 9.6, 24.54], [-2.94, 7.38, 25.83], [1.47, 0.49, 2.82], [0.0, 2.69, 4.0], [1.47, 4.92, 5.24], [-0.0, 1.28, 6.5], [1.47, 3.5, 7.75], [0.0, 5.71, 9.01], [1.47, 2.09, 10.25], [0.01, 4.3, 11.55], [1.47, 0.7, 12.52], [0.02, 1.94, 15.91], [1.47, 5.35, 17.1], [-0.01, 3.16, 18.3], [1.47, 0.93, 19.53], [-0.0, 4.56, 20.78], [1.47, 2.34, 22.04], [0.0, 0.13, 23.29], [1.47, 3.75, 24.54], [0.0, 1.54, 25.83], [1.47, 6.34, 2.82], [0.0, 8.54, 4.0], [1.47, 10.76, 5.24], [0.0, 7.13, 6.5], [1.47, 9.35, 7.75], [-0.0, 11.56, 9.0], [1.47, 7.93, 10.26], [-0.01, 10.14, 11.54], [1.48, 6.54, 12.66], [-0.02, 11.28, 14.5], [-0.03, 7.74, 15.9], [1.46, 11.22, 17.11], [0.01, 9.0, 18.29], [1.47, 6.78, 19.52], [0.0, 10.41, 20.78], [1.47, 8.19, 22.04], [0.0, 5.98, 23.29], [1.47, 9.6, 24.54], [0.0, 7.38, 25.83], [4.4, 6.34, 2.82], [2.94, 8.54, 4.0], [4.4, 10.76, 5.24], [2.94, 7.13, 6.5], [4.4, 9.35, 7.75], [2.94, 11.56, 9.0], [4.41, 7.93, 10.25], [2.94, 10.14, 11.52], [4.39, 6.55, 12.59], [2.94, 11.27, 14.51], [2.95, 7.71, 15.85], [4.42, 11.21, 17.11], [2.94, 9.0, 18.28], [4.4, 6.78, 19.53], [2.94, 10.41, 20.78], [4.4, 8.19, 22.04], [2.94, 5.98, 23.29], [4.4, 9.6, 24.54], [2.94, 7.38, 25.83], [-2.88, 11.23, 14.57]], "top_of_the_easiest_route_A": [[-1.47, 10.4, 0.21], [-2.94, 7.7, 1.79], [-1.47, 7.28, 27.57], [1.47, 4.55, 0.21], [0.0, 1.85, 1.79], [1.47, 1.44, 27.57], [1.47, 10.4, 0.21], [0.0, 7.7, 1.79], [1.47, 7.28, 27.57], [4.4, 10.4, 0.21], [2.94, 7.7, 1.79], [4.4, 7.28, 27.57], [-2.94, 6.3, 0.2], [-2.94, 9.8, 1.61], [-1.47, 10.99, 26.83], [0.0, 0.46, 0.2], [0.0, 3.95, 1.61], [1.47, 5.14, 26.83], [0.0, 6.3, 0.2], [0.0, 9.8, 1.61], [1.47, 10.99, 26.83], [2.94, 6.3, 0.2], [2.94, 9.8, 1.61], [4.4, 10.99, 26.83], [-1.47, 10.0, 3.15], [-2.93, 6.4, 4.38], [-1.46, 8.62, 5.66], [-2.93, 10.84, 6.91], [-1.46, 7.21, 8.16], [-2.93, 9.42, 9.41], [-1.47, 11.64, 10.66], [-2.95, 8.03, 11.94], [-1.53, 10.3, 13.24], [-1.47, 7.15, 14.48], [-2.94, 9.65, 16.29], [-1.45, 7.48, 17.45], [-2.94, 11.13, 18.71], [-1.47, 8.91, 19.96], [-2.94, 6.7, 21.2], [-1.47, 10.34, 22.46], [-2.94, 8.14, 23.72], [-1.47, 5.93, 24.95], [-2.94, 9.55, 26.25], [1.47, 4.15, 3.15], [0.0, 0.55, 4.38], [1.47, 2.77, 5.66], [0.01, 4.99, 6.91], [1.47, 1.37, 8.16], [0.01, 3.59, 9.43], [1.5, 5.81, 10.71], [0.01, 2.21, 11.96], [1.49, 4.43, 13.28], [1.45, 1.32, 14.48], [0.0, 3.97, 16.08], [1.43, 1.64, 17.45], [-0.0, 5.26, 18.69], [1.46, 3.06, 19.96], [-0.01, 0.85, 21.2], [1.46, 4.49, 22.46], [-0.0, 2.29, 23.72], [1.47, 0.08, 24.95], [-0.0, 3.7, 26.25], [1.47, 10.0, 3.15], [0.0, 6.4, 4.38], [1.47, 8.62, 5.66], [0.0, 10.84, 6.91], [1.47, 7.22, 8.18], [0.0, 9.43, 9.43], [1.45, 11.66, 10.66], [-0.04, 8.08, 11.96], [1.45, 10.3, 13.27], [1.41, 7.38, 14.37], [-0.02, 9.82, 16.08], [1.47, 7.5, 17.4], [-0.01, 11.11, 18.69], [1.47, 8.9, 19.94], [-0.0, 6.7, 21.2], [1.46, 10.34, 22.46], [-0.0, 8.14, 23.72], [1.47, 5.93, 24.96], [-0.0, 9.55, 26.25], [4.41, 10.0, 3.15], [2.94, 6.4, 4.38], [4.41, 8.62, 5.66], [2.94, 10.84, 6.91], [4.41, 7.22, 8.17], [2.94, 9.44, 9.42], [4.43, 11.66, 10.67], [2.96, 8.06, 11.92], [4.41, 10.28, 13.27], [4.43, 7.27, 14.36], [2.93, 9.82, 16.06], [4.39, 7.5, 17.4], [2.93, 11.11, 18.68], [4.39, 8.91, 19.94], [2.93, 6.7, 21.21], [4.4, 10.34, 22.46], [2.93, 8.14, 23.72], [4.4, 5.93, 24.96], [2.94, 9.55, 26.25], [-1.47, 6.35, 2.82], [-2.94, 8.56, 4.01], [-1.47, 10.8, 5.24], [-2.93, 7.17, 6.49], [-1.46, 9.4, 7.75], [-2.93, 11.61, 9.01], [-1.48, 7.98, 10.23], [-2.92, 10.18, 11.44], [-1.49, 6.62, 12.53], [-2.95, 7.64, 15.94], [-1.47, 11.13, 17.16], [-2.94, 8.93, 18.32], [-1.47, 6.72, 19.54], [-2.94, 10.36, 20.8], [-1.47, 8.15, 22.05], [-2.94, 5.95, 23.29], [-1.47, 9.58, 24.55], [-2.94, 7.37, 25.83], [1.47, 0.5, 2.82], [0.0, 2.72, 4.01], [1.47, 4.95, 5.24], [0.0, 1.32, 6.5], [1.47, 3.55, 7.75], [0.02, 5.77, 9.02], [1.48, 2.14, 10.23], [0.04, 4.38, 11.57], [1.46, 0.76, 12.53], [0.07, 5.44, 14.44], [-0.01, 1.88, 15.89], [1.46, 5.29, 17.15], [-0.02, 3.1, 18.3], [1.46, 0.88, 19.54], [-0.01, 4.52, 20.79], [1.46, 2.31, 22.05], [-0.0, 0.1, 23.3], [1.47, 3.73, 24.55], [-0.0, 1.53, 25.83], [1.47, 6.35, 2.82], [0.0, 8.56, 4.01], [1.47, 10.8, 5.24], [0.01, 7.17, 6.5], [1.47, 9.4, 7.76], [-0.01, 11.61, 9.0], [1.47, 8.0, 10.27], [-0.03, 10.24, 11.55], [-0.09, 11.29, 14.43], [-0.02, 7.73, 15.9], [1.45, 11.15, 17.11], [0.01, 8.94, 18.3], [1.46, 6.73, 19.53], [-0.0, 10.36, 20.79], [1.46, 8.16, 22.05], [-0.0, 5.95, 23.3], [1.47, 9.58, 24.55], [-0.0, 7.37, 25.83], [4.41, 6.35, 2.82], [2.94, 8.56, 4.01], [4.41, 10.8, 5.24], [2.94, 7.17, 6.5], [4.41, 9.4, 7.76], [2.94, 11.61, 9.0], [4.41, 8.01, 10.25], [2.93, 10.23, 11.55], [2.75, 6.32, 13.13], [2.93, 11.24, 14.48], [2.94, 7.71, 15.82], [4.41, 11.15, 17.11], [2.93, 8.94, 18.27], [4.4, 6.73, 19.54], [2.93, 10.36, 20.79], [4.4, 8.16, 22.05], [2.93, 5.95, 23.3], [4.4, 9.58, 24.55], [2.94, 7.37, 25.83], [-2.87, 11.04, 14.93]]}, "run_times": ["search for forms and paths on the learned potential PET-MAD (175 atoms): 5,492 s on 16 vCPUs (Intel Xeon).", "r²SCAN relaxations of forms, paths and saddles in the DFT code, 13 runs (175 atoms): 25 to 258 s each on one H100.", "force constants on the learned potential PET-MAD, from which DFT's optimiser starts, 11 runs (175 atoms): 39 to 201 s each on 8 vCPUs (AMD EPYC, Intel Xeon).", "search for forms and paths on the learned potential PET-MAD, 11 runs (127 to 175 atoms): 2 to 929 s each on 8 vCPUs (AMD EPYC, Intel Xeon).", "r²SCAN single point, with a search for lower electronic states, in the DFT code, 21 runs (127 to 432 atoms): 45 to 371 s each on one H100.", "PBEsol stresses of the perfect crystal, for its lattice, in the DFT code (2 atoms): 7 s on 16 vCPUs (AMD EPYC).", "PBEsol single point, with a search for lower electronic states, in the DFT code, 7 runs (127 to 175 atoms): 28 to 46 s each on one H100.", "RPBE stresses of the perfect crystal, for its lattice, in the DFT code (2 atoms): 10 s on 16 vCPUs (AMD EPYC).", "RPBE single point, with a search for lower electronic states, in the DFT code, 7 runs (127 to 175 atoms): 30 to 41 s each on one H100.", "PBEsol single point, with a search for lower electronic states, in the DFT code, 2 runs (128 to 176 atoms): 1,269 to 1,589 s each on 16 vCPUs (Intel Xeon).", "RPBE single point, with a search for lower electronic states, in the DFT code, 2 runs (128 to 176 atoms): 1,427 to 3,344 s each on 16 vCPUs (Intel Xeon).", "r²SCAN relaxations of forms, paths and saddles in the DFT code, 14 runs (127 atoms): 437 to 3,682 s each on 8 vCPUs (AMD EPYC 9755).", "r²SCAN relaxation (127 atoms): 514 s on 8 vCPUs (AMD EPYC 9755).", "r²SCAN relaxation (431 atoms): 48 s on one H100."]}